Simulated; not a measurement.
{"formula": "Sc2Ni3In5", "space_group": "Cmc2_1", "property": "plasma frequency and Fermi velocity", "method": {"name": "r²SCAN", "program": "The DFT code and BoltzTraP2 26.3.1", "known_error": "In our tests on 28 metals, its plasma frequencies missed the measured ones by 13% in the median and were mostly too high, most of all in the magnets Fe and FeSn, at 1.7 and 2.6 times the measured."}, "notes": ["BoltzTraP2 interpolated the bands from 307 irreducible k-points. The sums over the Fermi surface are at 300 K, without spin–orbit coupling. The plasma frequency is Drude's, unscreened. All electrons are taken to have one mean free path λ, which isn't calculated. Correlations that make electrons heavier are left out."], "structure": {"cell": {"a": 4.269, "b": 25.625, "c": 6.765}, "sites": [["Sc", "4a", 0, 0.0229, 0], ["Sc", "4a", 0, 0.3286, 0.0746], ["Ni", "4a", 0, 0.1083, 0.7537], ["Ni", "4a", 0, 0.2753, 0.582], ["Ni", "4a", 0, 0.456, 0.7741], ["In", "4a", 0, 0.0951, 0.3696], ["In", "4a", 0, 0.2058, 0.8633], ["In", "4a", 0, 0.2098, 0.2922], ["In", "4a", 0, 0.3771, 0.5236], ["In", "4a", 0, 0.4487, 0.1705]], "relaxed_in": "r²SCAN", "starting_structure": "a guess, made by putting other elements into a known structure and scaling its cell"}, "values": {"plasma_frequency_eV": 3.41, "rms_fermi_velocity_1e5_m_per_s": 4.06, "resistivity_times_mean_free_path_1e-16_ohm_m2": 18.0, "lowest_plasma_frequency_eV": 2.06, "highest_plasma_frequency_eV": 4.7, "resistivity_times_mean_free_path_along_best_axis_1e-16_ohm_m2": 9.67, "resistivity_times_mean_free_path_along_worst_axis_1e-16_ohm_m2": 49.3}, "ground_state": {"method": "r²SCAN", "program": "dft", "energy_above_hull_meV_per_atom": 52, "magnetic_order": "none"}, "notes_on_the_results": {"notes": ["The plasma frequency is 4.70 eV along a, 2.90 along c and 2.06 along b, with a root mean square of 3.41. On their own k-mesh, these sums have 0.50 states per eV and atom at the Fermi level.", "The resistivity times λ is 9.67 × 10⁻¹⁶ Ω m² along a, 23.1 along c and 49.3 along b, with a harmonic mean of 18.0."]}, "run_times": {"this_property": ["r²SCAN single point with band energies, 5 runs (20 atoms, 120 k-points): from 31 s (bands at 62 k-points) to 2.4 min (bands at 320 k-points) on 16 vCPUs (Intel Xeon), summing to 8.2 min.", "BoltzTraP2, band interpolation and Boltzmann transport, 3 runs (20 atoms, 14 bands): from 3 s (112 irreducible k-points) to 4 s (307 irreducible k-points) on 4 vCPUs (AMD EPYC), summing to 11 s.", "Together these used 2.2 vCPU-hours."]}}